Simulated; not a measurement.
{"formula": "Au4SiP8", "space_group": "I4_1/a", "property": "band gap", "method": {"name": "HSE06, without phonons or spin–orbit coupling, but for the values that name the coupling", "program": "dft", "known_error": "In our tests on 150 semiconductors to which it gave 1 to 4 eV, HSE06 missed the measured gap by 0.3 eV on average, and was up to about 1 eV too narrow in ionic ones."}, "notes": ["HSE06's band edges were sought on its k-mesh, at points where the ground state's bands lie at or near their edges, and where its own levels pointed to a narrower gap. So a place that symmetry doesn't fix is usually taken from those bands, and is only rough.", "The change that spin–orbit coupling makes to the gap is from HSE06 made self-consistent with it.", "Coordinates of k are in the reciprocal axes of the conventional cell."], "structure": {"origin_choice": 2, "cell": {"a": 12.94, "c": 5.897}, "sites": [["Au", "16f", 0.0341, 0.0639, 0.6949], ["Si", "4a", 0, 0.25, 0.125], ["P", "16f", 0.0936, 0.1471, 0.36], ["P", "16f", 0.1599, 0.4722, 0.0938]], "relaxed_in": "r²SCAN", "starting_structure": "a guess, made by putting other elements into another crystal's structure, and relaxing or resizing it with learned potentials"}, "values": {"band_gap_eV": 1.23, "gap_type": "indirect", "valence_top_at": "near k = (0.79, 0.07, 0.13)", "conduction_bottom_at": "near k = (0, 0, 0.43)", "least_direct_gap_eV": 1.58, "least_direct_gap_at": "near k = (0, 0, 0.4)", "band_gap_with_spin_orbit_eV": 1.22, "least_direct_gap_with_spin_orbit_eV": 1.56}, "ground_state": {"method": "r²SCAN", "program": "dft", "energy_above_hull_meV_per_atom": 83, "band_gap_eV": 0.84, "band_gap_with_spin_orbit_eV": 0.82, "magnetic_order": "none"}, "run_times": {"this_property": ["HSE06 single point with band energies, 2 runs (26 atoms): 46 s (3×3×3 k-mesh, bands at 3 k-points) and 1.8 min (45 k-points, bands at 11 k-points) on 16 vCPUs (Intel Xeon).", "HSE06+SOC single point with band energies (26 atoms, 3×3×3 k-mesh, bands at 3 k-points): 4.9 min on 32 vCPUs (Intel Xeon).", "Together these used 3.3 vCPU-hours."]}}